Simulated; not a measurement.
{"formula": "Zr2GaGe3", "space_group": "Amm2", "property": "orbital make-up of the electronic states", "method": {"name": "r²SCAN, with Löwdin's projections of the states", "program": "our DFT code", "known_error": "In our tests on 61 crystals, our DFT code and VASP agreed within 0.05 eV on a centre and 1 point on a share nine times in ten, but another choice of orbitals often changes a share by 10 to 60% of itself, and typically moves a centre by 0.1 eV, or by 0.3 for an early metal's d and 0.7 for a metal's p."}, "notes": ["Our DFT code projects the states on free atoms' orbitals, made orthogonal by Löwdin's method, and our own script averages over energy, so counts and shares are approximate.", "A shell's centre is the mean energy of the middle 80% of its filled states, over all its element's atoms, and its marks are the means around their 10% and 90% points. Its count includes its share of the bonds, so a formally empty shell has one too.", "Energies are from the Fermi level, and states are counted down to −17 eV. A shell may have gaps between its marks, so its centre is a mean and needn't be a level. Weight in a distant band can pull a mark far out, and the centre too.", "Densities of states are of both spins, and are converged to about 5%, except beside narrow peaks and in dips. Those at the Fermi level are averaged over about 0.1 eV, so beside a steep edge they take in its tail.", "The rest of the states lies in shells that aren't named, such as most elements' outer s, or in no orbital, as between the atoms. Most metals' empty p shells aren't projected on, so their neighbours' counts and shares take in part of that weight."], "structure": {"cell": {"a": 3.78, "b": 3.82, "c": 15.059}, "sites": [["Zr", "2a", 0, 0, 0], ["Zr", "2b", 0.5, 0, 0.2042], ["Ga", "2a", 0, 0, 0.3519], ["Ge", "2a", 0, 0, 0.6625], ["Ge", "2b", 0.5, 0, 0.5407], ["Ge", "2b", 0.5, 0, 0.8523]], "relaxed_in": "r²SCAN", "starting_structure": "a guess, made by putting other elements into another crystal's structure, and relaxing or resizing it with learned potentials"}, "values": {"filled_shells": {"Zr 4d": {"electrons_per_atom": 3.2, "centre_eV": -2.36, "lower_mark_eV": -7.0, "upper_mark_eV": -0.5}, "Ga 4s": {"electrons_per_atom": 1.1, "centre_eV": -6.28, "lower_mark_eV": -10.2, "upper_mark_eV": -2.7}, "Ga 4p": {"electrons_per_atom": 2.1, "centre_eV": -3.51, "lower_mark_eV": -9.7, "upper_mark_eV": -0.7}, "Ge 4s": {"electrons_per_atom": 1.3, "centre_eV": -8.7, "lower_mark_eV": -11.2, "upper_mark_eV": -4.1}, "Ge 4p": {"electrons_per_atom": 2.7, "centre_eV": -3.26, "lower_mark_eV": -7.5, "upper_mark_eV": -1.2}}, "states_at_the_fermi_level_per_eV_per_atom": 0.26, "mean_states_per_eV_per_atom_in_ranges_from_the_fermi_level": {"−1.5 to 0 eV": 0.49, "−0.3 to 0 eV": 0.31, "0 to 0.3 eV": 0.24, "0 to 1.5 eV": 0.3}, "shares_at_the_fermi_level_percent": {"Zr 4d": 63, "Ge 4p": 21, "Ga 4p": 10, "Ge 4s": 2, "Ga 4s": 1, "the rest": 3}, "states_at_the_fermi_level_per_eV_per_atom_of_its_element": {"Zr 4d": 0.49, "Ga 4s": 0.021, "Ga 4p": 0.15, "Ge 4s": 0.012, "Ge 4p": 0.11}}, "ground_state": {"method": "r²SCAN", "program": "our DFT code", "energy_above_hull_meV_per_atom": 0, "magnetic_order": "none"}, "notes_on_the_results": {"notes": ["Within 1.5 eV of the Fermi level the density of states, per eV and atom and averaged over about 0.1 eV, is highest (0.73) at −1.15 eV. Within 1.5 eV of the Fermi level it is lowest (0.11) at +0.65 eV."]}, "run_times": {"this_property": ["Our DFT code, r²SCAN single point with density of states (6 atoms, 900 k-points, 5,508-point k-mesh for the density of states): 39 s on 16 vCPUs (AMD EPYC)."]}}